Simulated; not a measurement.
{"material": "P2/c GdTaO₄(11-1) on P2₁/c HfO₂(11-1)", "family": "junctions of semiconductors and insulators", "design": {"substrate": "HfO2", "film": "GdTaO4", "fit": 1}, "method": "One abrupt interface between two stoichiometric slabs in vacuum, at 0 K, with the film strained to the substrate. Indices are on the axes of each space group's standard setting. Each crystal was relaxed beforehand in r²SCAN+rVV10 in VASP. The learned potential PET-MAD ranked its faces and endings, and with D3 chose the arrangement, and but for magnetic metals and some other magnets set the film's thinning and inner displacements and each slab's far face, which DFT holds as they are. r²SCAN+rVV10 in our DFT code (PAW, 480 eV, dipole correction) relaxed up to 6 Å on each side of the interface, and the same atoms of each slab alone, for up to three pairs of endings. The values are those of the pair with the highest work of separation less the cost of its two cuts, which is the potential's less what the bare slabs gain in DFT. Band edges are those of the unstrained bulk crystals in HSE06, plus any spin–orbit shift from r²SCAN in VASP, lined up by the atoms' potentials in each slab's middle, and followed to the interface along any field there.", "check_against_measurements": {"summary": "The valence offsets were compared with published measurements on 103 pairs, whatever face was measured, and the conduction offsets on 40, many of them derived from measured gaps. They were 0.91 and 0.93 eV off (root mean square). Half of the valence offsets were within 0.38 eV, but 19 missed by over 1 eV, and the worst by 3.9 eV. Sorted afterwards, those with a face that is said to be made neutral by a partly filled plane, or with a warning of a field, did no better than predicting no change, and those with a gap of over 6 eV were about 1.2 eV off. The work and the dipole are unchecked. About a fifth of the library was added after this comparison: most of its magnets, ordered alloys and semimetals, every crystal of over 24 atoms, and those with Pr, Nd or a noble gas.", "properties": {"valence offset": {"bar": "missed, with a mean error in a change of 0.92 eV, against a bar of 0.35 and 1.76 for predicting no change", "least_change_taken_as_resolved": "0.95 eV"}, "conduction offset": {"bar": "missed, with a mean error in a change of 0.70 eV, against a bar of 0.35 and 1.42 for predicting no change", "least_change_taken_as_resolved": "0.95 eV"}}}, "known_limit": "Where our DFT code holds a lanthanide's 4f shell in the core, it uses pslibrary's PAW files with an added f projector. That projector was set by agreement with VASP, so a repeat in VASP isn't wholly independent.", "warnings": ["The 4f electrons of Gd are held in the core, as for a trivalent atom, by pslibrary's PAW files with an added f projector that was set by agreement with VASP.", "Nothing tests how far the two crystals would react in time, or whether this interface could be grown. Other faces, endings or oxygen contents can give very different values."], "substrate": {"formula": "HfO2", "space_group": "P2_1/c", "lattice_lengths_A": [5.093, 5.17, 5.267], "face": "(11-1)", "cells_in_the_ending": 1, "outer_planes_before_relaxing": "O, O₂ at 0.5 Å, Hf₂O at 1.0 Å, Hf₂O at 1.4 Å", "on_the_relaxed_bare_face": "each element's outermost atom lies at a depth of 0.0 Å for O and 0.9 Å for Hf", "hse06_gap_eV": 5.67, "r2scan_rvv10_gap_without_spin_orbit_coupling_eV": 4.57, "spin_orbit_coupling_included": true, "bare_ionisation_energy_eV": 7.94, "bare_electron_affinity_eV": 2.28}, "film": {"formula": "GdTaO4", "space_group": "P2/c", "lattice_lengths_A": [5.141, 5.462, 5.326], "face": "(11-1)", "cells_in_the_ending": 1, "outer_planes_before_relaxing": "O₃, Gd₂TaO at 1.0 Å, TaO at 1.3 Å, O₃ at 2.0 Å", "on_the_relaxed_bare_face": "each element's outermost atom lies at a depth of 0.0 Å for O, 1.1 Å for Ta and 1.1 Å for Gd", "note": "The lattice lengths are the unstrained crystal's, and the bare levels the strained film's.", "hse06_gap_eV": 5.6, "r2scan_rvv10_gap_without_spin_orbit_coupling_eV": 4.54, "spin_orbit_coupling_included": true, "bare_ionisation_energy_eV": 8.16, "bare_electron_affinity_eV": 2.56}, "fit": "1 cell of GdTaO₄(11-1) on 1 of HfO₂(11-1), with [101] along [101], in 43.6 Å² and 144 atoms; the film is strained by −3.1% and −3.7% in the plane and +3.2% along its normal", "values": {"valence_offset_eV": -0.52, "conduction_offset_eV": -0.59, "work_of_separation_J_per_m2": 2.09, "shortest_distance_across_A": 1.93, "interface_dipole_eV": -0.3, "alignment": "staggered (type II), with the lower conduction edge in GdTaO₄ and the higher valence edge in HfO₂"}, "standard_errors": {}, "definitions": {"valence_offset_eV": "The film's valence edge less the substrate's.", "conduction_offset_eV": "The film's conduction edge less the substrate's.", "work_of_separation_J_per_m2": "The energy to part the interface into two relaxed slabs, with the film still strained.", "shortest_distance_across_A": "The shortest distance between an atom of the substrate and one of the film.", "interface_dipole_eV": "How far joining raises the film's levels against the substrate's, from where a common vacuum level puts them."}, "search": ["the learned potential PET-MAD, with D3's dispersion, relaxed 32 placings, and has a work of separation of 2.11 J/m² for this one", "HfO₂ ends, before relaxing and in one cell of its face, in O, O₂ at 0.5 Å, Hf₂O at 1.0 Å, Hf₂O at 1.4 Å", "GdTaO₄ ends, before relaxing and in one cell of its face, in O₃, Gd₂TaO at 1.0 Å, TaO at 1.3 Å, O₃ at 2.0 Å", "the potential has no spin, and was given Y in place of Gd"], "other_endings": [], "bonding": "shortest distance across 1.93 Å (Ta–O, the film's atom first); contacts within 1.17 times their covalent radii and 0.7 Å of both atoms' shortest: Ta–O 2.3 per nm² at 1.93 Å, O–Hf 6.9 per nm² at 2.05–2.50 Å, Gd–O 4.6 per nm² at 2.43–2.52 Å", "structure": {"cell_A": [[6.701, 0.0, 0.0], [3.217, 6.506, 0.0], [0.0, 0.0, 51.2]], "symbols": "O O O Hf O Hf Hf O Hf O O O O O O Hf O Hf Hf O Hf O O O O O O Hf O Hf Hf O Hf O O O O O O Hf O Hf Hf O Hf O O O O O O Hf O Hf Hf O Hf O O O O O O Hf O Hf Hf O Hf O O O O O O O Ta Gd Gd Ta O O O O O O O O Ta Gd Gd Ta O O O O O O O O Ta Gd Gd Ta O O O O O O O O Ta Gd Gd Ta O O O O O O O O Ta Gd Gd Ta O O O O O O O O Ta Gd Gd Ta O O O O", "substrate_atoms": 72, "positions_from_the_learned_potential_A": [[4.36, 2.14, 6.81], [1.39, 1.3, 7.26], [6.09, 4.48, 7.36], [6.1, 2.25, 7.71], [5.95, 0.16, 7.76], [4.46, 5.87, 7.98], [7.86, 5.16, 8.27], [3.08, 4.29, 7.92], [2.99, 2.24, 8.25], [3.2, 0.11, 8.77], [7.71, 3.19, 8.97], [4.91, 2.4, 9.31], [4.22, 6.13, 9.95], [8.16, 5.44, 10.33], [2.74, 2.02, 10.55], [6.17, 6.36, 10.87], [5.99, 4.32, 11.02], [7.93, 3.39, 11.11], [4.69, 2.76, 11.3], [6.63, 1.84, 11.41], [9.64, 6.34, 11.58], [3.19, 4.17, 11.87], [4.45, 0.74, 12.08], [4.88, 6.46, 12.45], [7.72, 3.81, 13.12], [4.93, 3.02, 13.49], [9.41, 6.12, 13.7], [2.96, 3.93, 14.01], [2.76, 1.91, 14.15], [4.7, 1.02, 14.27], [1.47, 0.35, 14.44], [6.62, 5.97, 14.56], [6.43, 3.94, 14.7], [6.67, 1.76, 15.01], [4.45, 4.85, 15.22], [8.36, 4.06, 15.59], [4.5, 1.42, 16.26], [1.71, 0.63, 16.63], [6.19, 3.72, 16.84], [6.44, 1.54, 17.15], [9.46, 6.02, 17.29], [4.7, 5.13, 17.41], [8.17, 4.46, 17.58], [3.4, 3.57, 17.7], [3.21, 1.55, 17.84], [6.67, 5.87, 18.15], [1.23, 2.46, 18.36], [5.15, 1.66, 18.73], [4.5, 5.53, 19.4], [8.41, 4.72, 19.78], [2.98, 1.33, 19.97], [6.42, 5.65, 20.3], [6.25, 3.64, 20.53], [1.48, 2.72, 20.56], [4.95, 2.04, 20.73], [6.86, 1.17, 20.77], [3.19, 5.66, 20.99], [3.47, 3.46, 21.32], [4.7, 0.06, 21.52], [5.12, 5.9, 21.87], [8.03, 2.94, 22.57], [5.18, 2.25, 22.93], [2.96, 5.39, 23.07], [3.25, 3.21, 23.45], [3.06, 1.21, 23.85], [4.98, 0.26, 23.76], [4.93, 6.13, 23.87], [6.85, 5.24, 23.81], [6.67, 3.22, 24.08], [6.91, 0.95, 24.48], [4.74, 4.17, 24.59], [1.89, 3.73, 24.94], [1.93, 3.5, 44.39], [5.56, 3.9, 44.06], [4.08, 6.26, 44.16], [3.59, 0.19, 43.72], [7.26, 2.87, 43.28], [8.83, 5.84, 43.26], [3.82, 2.44, 43.22], [5.4, 5.57, 43.14], [5.87, 1.53, 43.24], [1.81, 1.92, 42.27], [7.19, 4.43, 42.21], [3.72, 4.49, 42.17], [5.37, 6.0, 41.14], [8.79, 6.2, 40.95], [4.16, 2.02, 40.94], [6.78, 2.49, 40.25], [3.73, 5.0, 40.24], [2.12, 1.56, 40.05], [7.06, 4.72, 39.94], [5.45, 1.29, 39.81], [2.39, 3.8, 39.77], [5.03, 4.26, 39.13], [0.41, 0.12, 39.1], [3.79, 0.26, 38.92], [5.39, 1.74, 37.85], [2.07, 1.89, 37.67], [7.37, 4.26, 37.64], [3.3, 4.69, 36.98], [3.74, 0.72, 36.96], [5.33, 3.79, 36.78], [0.36, 0.42, 36.7], [1.96, 3.49, 36.53], [5.62, 6.02, 36.51], [8.24, 6.46, 35.85], [3.63, 2.32, 35.82], [7.0, 2.47, 35.64], [8.61, 3.95, 34.57], [5.28, 4.09, 34.39], [3.89, 6.46, 34.36], [3.3, 0.39, 33.7], [6.96, 2.93, 33.68], [8.55, 6.0, 33.5], [3.58, 2.62, 33.43], [5.17, 5.69, 33.25], [5.62, 1.72, 33.23], [1.54, 2.16, 32.57], [6.84, 4.53, 32.54], [3.52, 4.67, 32.36], [5.13, 6.15, 31.29], [8.47, 6.3, 31.14], [3.87, 2.21, 31.12], [6.51, 2.64, 30.46], [3.46, 5.14, 30.41], [1.84, 1.73, 30.28], [6.8, 4.87, 30.16], [5.18, 1.43, 30.04], [2.12, 3.95, 29.91], [4.77, 4.38, 29.32], [0.17, 0.25, 29.34], [3.44, 0.46, 29.14], [5.17, 1.82, 28.12], [1.69, 2.0, 27.91], [7.12, 4.74, 27.82], [3.01, 5.02, 27.15], [3.46, 0.85, 27.19], [5.04, 4.08, 27.08], [6.75, 0.72, 26.89], [8.42, 3.68, 26.86], [5.3, 6.33, 26.31], [4.75, 0.28, 25.9], [3.48, 2.57, 26.42], [6.63, 2.91, 26.11]], "relaxed_positions_A": [[4.36, 2.14, 6.81], [1.39, 1.3, 7.26], [6.09, 4.48, 7.36], [6.1, 2.25, 7.71], [5.95, 0.16, 7.76], [4.46, 5.87, 7.98], [7.86, 5.16, 8.27], [3.08, 4.29, 7.92], [2.99, 2.24, 8.25], [3.2, 0.11, 8.77], [7.71, 3.19, 8.97], [4.91, 2.4, 9.31], [4.22, 6.13, 9.95], [8.16, 5.44, 10.33], [2.74, 2.02, 10.55], [6.17, 6.36, 10.87], [5.99, 4.32, 11.02], [7.93, 3.39, 11.11], [4.69, 2.76, 11.3], [6.63, 1.84, 11.41], [9.64, 6.34, 11.58], [3.19, 4.17, 11.87], [4.45, 0.74, 12.08], [4.88, 6.46, 12.45], [7.72, 3.81, 13.12], [4.93, 3.02, 13.49], [9.41, 6.12, 13.7], [2.96, 3.93, 14.01], [2.76, 1.91, 14.15], [4.7, 1.02, 14.27], [1.47, 0.35, 14.44], [6.62, 5.97, 14.56], [6.43, 3.94, 14.7], [6.67, 1.76, 15.01], [4.45, 4.85, 15.22], [8.36, 4.06, 15.59], [4.5, 1.42, 16.26], [1.71, 0.63, 16.63], [6.19, 3.72, 16.84], [6.44, 1.54, 17.15], [9.46, 6.02, 17.29], [4.7, 5.13, 17.41], [8.17, 4.46, 17.58], [3.4, 3.57, 17.7], [3.21, 1.55, 17.84], [6.67, 5.87, 18.15], [1.23, 2.46, 18.36], [5.15, 1.66, 18.73], [4.5, 5.53, 19.4], [8.41, 4.73, 19.78], [2.98, 1.33, 19.97], [6.43, 5.65, 20.3], [6.24, 3.64, 20.51], [1.48, 2.72, 20.56], [4.95, 2.05, 20.72], [6.87, 1.17, 20.78], [3.19, 5.67, 20.98], [3.47, 3.46, 21.32], [4.71, 0.06, 21.52], [5.12, 5.89, 21.86], [8.03, 2.96, 22.56], [5.19, 2.26, 22.93], [2.96, 5.4, 23.06], [3.25, 3.22, 23.45], [3.06, 1.22, 23.82], [4.98, 0.27, 23.75], [4.94, 6.14, 23.86], [6.85, 5.25, 23.81], [6.67, 3.24, 24.07], [6.91, 0.95, 24.48], [4.75, 4.18, 24.59], [1.89, 3.76, 24.92], [1.93, 3.49, 44.45], [5.56, 3.9, 44.13], [4.08, 6.26, 44.23], [3.59, 0.18, 43.78], [7.26, 2.86, 43.35], [8.83, 5.83, 43.33], [3.82, 2.43, 43.28], [5.4, 5.56, 43.21], [5.87, 1.53, 43.31], [1.81, 1.92, 42.34], [7.19, 4.42, 42.28], [3.72, 4.49, 42.24], [5.37, 5.99, 41.21], [8.79, 6.2, 41.02], [4.16, 2.01, 41.01], [6.78, 2.49, 40.32], [3.73, 5.0, 40.31], [2.12, 1.55, 40.12], [7.06, 4.71, 40.01], [5.45, 1.28, 39.88], [2.39, 3.8, 39.84], [5.02, 4.25, 39.2], [0.41, 0.11, 39.17], [3.79, 0.26, 38.98], [5.39, 1.74, 37.92], [2.07, 1.88, 37.74], [7.37, 4.25, 37.71], [3.3, 4.69, 37.05], [3.74, 0.72, 37.02], [5.33, 3.79, 36.85], [0.36, 0.41, 36.77], [1.96, 3.48, 36.6], [5.62, 6.02, 36.58], [8.24, 6.45, 35.92], [3.63, 2.32, 35.89], [7.0, 2.46, 35.71], [8.61, 3.94, 34.64], [5.28, 4.08, 34.46], [3.89, 6.45, 34.43], [3.3, 0.38, 33.77], [6.96, 2.92, 33.75], [8.55, 5.99, 33.57], [3.58, 2.61, 33.5], [5.17, 5.68, 33.32], [5.62, 1.71, 33.3], [1.54, 2.15, 32.64], [6.84, 4.52, 32.61], [3.52, 4.66, 32.43], [5.12, 6.14, 31.36], [8.49, 6.31, 31.18], [3.89, 2.19, 31.16], [6.5, 2.64, 30.5], [3.46, 5.15, 30.47], [1.84, 1.72, 30.32], [6.8, 4.87, 30.21], [5.18, 1.42, 30.05], [2.14, 3.95, 29.97], [4.76, 4.39, 29.36], [0.15, 0.25, 29.36], [3.45, 0.45, 29.15], [5.16, 1.85, 28.13], [1.72, 2.02, 27.93], [7.13, 4.71, 27.85], [3.0, 5.01, 27.17], [3.46, 0.88, 27.19], [5.04, 4.09, 27.09], [6.76, 0.72, 26.89], [8.42, 3.67, 26.85], [5.32, 6.34, 26.31], [4.74, 0.28, 25.9], [3.47, 2.56, 26.37], [6.65, 2.91, 26.09]], "largest_force_eV_per_A": 0.067}, "notes_on_the_results": {"warnings": ["In the slab of GdTaO₄, the elements' potentials have shifted from the bulk's by amounts that differ by 0.40 eV, and their mean places its edges."]}, "run_times": ["structure search with the learned potential PET-MAD and D3 (144 atoms): 297 s on 16 vCPUs (Intel Xeon).", "r²SCAN+rVV10 potentials and edges of a bulk crystal in our DFT code (12 atoms): 13 s on 16 vCPUs (AMD EPYC).", "HSE06 band edges of a bulk crystal in our DFT code (12 atoms): 9 s on 16 vCPUs (AMD EPYC).", "r²SCAN+rVV10 potentials and edges of a bulk crystal in our DFT code (12 atoms): 5 s on 16 vCPUs (AMD EPYC).", "HSE06 band edges of a bulk crystal in our DFT code (12 atoms): 31 s on 16 vCPUs (AMD EPYC).", "r²SCAN+rVV10 relaxation of a slab in our DFT code, 2 runs (72 to 144 atoms): 233 to 3,626 s each on 16 vCPUs (AMD EPYC, Intel Xeon).", "r²SCAN+rVV10 single point of a slab in our DFT code, 2 runs (72 to 144 atoms): 129 to 1,374 s each on 16 vCPUs (AMD EPYC).", "r²SCAN+rVV10 relaxation of a slab in our DFT code (72 atoms): 84 s on 16 vCPUs (AMD EPYC).", "r²SCAN+rVV10 single point of a slab in our DFT code (72 atoms): 66 s on 16 vCPUs (AMD EPYC)."]}